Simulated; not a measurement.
{"series": "Local modes of N on a site of O paired with another defect, in crystalline InGaZnO₄, with Ga and Zn ordered in rows", "what_changes": "the partner, with the pair's charge", "about": "These values are gathered from the members' own records, and the series may have further members that aren't given here. A pair of members is compared in the methods that have both. The methods disagree on it if two put it in opposite orders, each by more than any stated margin, and it's otherwise too close to tell if one is within that margin. Signs are counted likewise. A percentage is null where the mean size is within the margin. Agreement between methods doesn't show that they're right.", "quantities": [{"quantity": "the harmonic wavenumber of the highest local vibrational mode of the defect's light atoms and their neighbours, in cm⁻¹", "methods_and_checks": ["Plane-wave PAW DFT in VASP, by finite displacements, in cells of 64 to 224 sites. Each method relaxes the defect itself, on one fixed lattice. A mode counts as local only outside the host's phonon bands, so a defect with none may still vibrate faster than one whose mode lies in a gap between them. Another method's value is for the mode that is highest in r²SCAN, though it may not be that method's own highest. It's r²SCAN's value times their ratio, which may be from a smaller cell or fewer k-points. A small v is a vacancy. For modes of heavier atoms, r²SCAN passed a check against 45 measured lines in semiconductors, with none in an oxide. It found no mode for one. Its harmonic values of the rest were 2.0% off on average and 9% at worst, and its changes between defects in one host were 8% off, with the right sign in 269 of the 270 that were over 3%. HSE06 was about 2% off, and PBEsol and RPBE 3 to 4% too low."], "members": [{"member": "N_O–v_In(+1)", "note": "In r²SCAN it lies 45% above the host's phonon bands. The light atom with the largest share is N (62%), which is nearest to O at 1.38 Å and O at 1.39 Å.", "r²SCAN": 1008.0, "HSE06": 1079.0, "PBEsol": 991.0, "RPBE": 970.0}, {"member": "N_O–v_In(+2)", "note": "In r²SCAN it lies 83% above the host's phonon bands. The light atom with the largest share is N (53%), which is nearest to O at 1.26 Å and O at 1.27 Å.", "r²SCAN": 1276.0, "HSE06": 1382.0, "PBEsol": 1247.0, "RPBE": 1215.0}, {"member": "N_O–v_In(+4)", "note": "In r²SCAN it lies 114% above the host's phonon bands. The light atom with the largest share is N (71%), which is nearest to O at 1.22 Å and O at 1.24 Å. Its form may be metastable in r²SCAN. Its name may not fit its structure.", "r²SCAN": 1494.0, "HSE06": 1581.0, "PBEsol": 1485.0, "RPBE": 1452.0}, {"member": "N_O–v_O(+1)", "note": "In r²SCAN it lies 16% above the host's phonon bands. The light atom with the largest share is N (86%), which is nearest to Ga at 1.85 Å and Ga at 1.90 Å.", "r²SCAN": 806.0, "HSE06": 812.0, "PBEsol": 778.0, "RPBE": 801.0}, {"member": "N_O–v_O(-1)", "note": "In r²SCAN it lies 9% above the host's phonon bands. The light atom with the largest share is N (84%), which is nearest to Ga at 1.86 Å and Ga at 1.90 Å.", "r²SCAN": 759.0, "HSE06": 759.0, "PBEsol": 733.0, "RPBE": 754.0}, {"member": "Li_Zn–N_O(+3)", "note": "In r²SCAN it lies 63% above the host's phonon bands. The light atom with the largest share is N (56%), which is nearest to O at 1.33 Å and O at 1.40 Å.", "r²SCAN": 1134.0, "HSE06": 1211.0, "PBEsol": 1114.0, "RPBE": 1099.0}, {"member": "N_O–N_O(+1)", "note": "In r²SCAN it lies 43% above the host's phonon bands. The light atom with the largest share is N (50%), which is nearest to N at 1.42 Å and Ga at 1.85 Å.", "r²SCAN": 997.0, "HSE06": 1091.0, "PBEsol": 1016.0, "RPBE": 1003.0}, {"member": "N_O–N_O(+2)", "note": "In r²SCAN it lies 93% above the host's phonon bands. The light atom with the largest share is N (50%), which is nearest to N at 1.29 Å and Ga at 2.02 Å. Its spin is undecided.", "r²SCAN": 1348.0, "HSE06": 1441.0, "PBEsol": 1341.0, "RPBE": 1314.0}, {"member": "N_O–N_O(+3)", "note": "In r²SCAN it lies 170% above the host's phonon bands. The light atom with the largest share is N (51%), which is nearest to N at 1.17 Å and In at 2.34 Å.", "r²SCAN": 1884.0, "HSE06": 2000.0, "PBEsol": 1839.0, "RPBE": 1807.0}, {"member": "N_O–N_O(-1)", "note": "In r²SCAN it lies 10% above the host's phonon bands. The light atom with the largest share is N (82%), which is nearest to Ga at 1.87 Å and Ga at 1.87 Å.", "r²SCAN": 767.0, "HSE06": 774.0}, {"member": "F_O–N_O(0)", "note": "In r²SCAN it lies 8% above the host's phonon bands. The light atom with the largest share is N (79%), which is nearest to Ga at 1.86 Å and Ga at 1.91 Å.", "r²SCAN": 755.0, "HSE06": 757.0, "PBEsol": 728.0, "RPBE": 748.0}, {"member": "Al_Ga–N_O(+2)", "note": "In r²SCAN it lies 43% above the host's phonon bands. The light atom with the largest share is N (53%), which is nearest to O at 1.40 Å and Al at 1.86 Å.", "r²SCAN": 996.0, "HSE06": 1141.0, "PBEsol": 986.0, "RPBE": 955.0}, {"member": "N_O–Si_Ga(+2)", "note": "In r²SCAN it lies 31% above the host's phonon bands. The light atom with the largest share is N (40%), which is nearest to O at 1.60 Å and Si at 1.74 Å.", "r²SCAN": 913.0, "HSE06": 928.0, "PBEsol": 892.0, "RPBE": 914.0}, {"member": "N_O–Si_Ga(0)", "note": "In r²SCAN it lies 31% above the host's phonon bands. The light atom with the largest share is N (66%), which is nearest to Si at 1.70 Å and Ga at 1.94 Å.", "r²SCAN": 914.0, "HSE06": 916.0, "PBEsol": 886.0, "RPBE": 915.0}, {"member": "N_O–Zn_Ga(+3)", "note": "In r²SCAN it lies 57% above the host's phonon bands. The light atom with the largest share is N (62%), which is nearest to O at 1.36 Å and O at 1.36 Å.", "r²SCAN": 1092.0, "HSE06": 1175.0, "PBEsol": 1080.0, "RPBE": 1056.0}, {"member": "N_O–W_In(+2)", "note": "In r²SCAN it lies 32% above the host's phonon bands. The light atom with the largest share is N (86%), which is nearest to W at 1.80 Å and Ga at 2.04 Å.", "r²SCAN": 918.0, "HSE06": 959.0, "PBEsol": 887.0, "RPBE": 893.0}], "agreement": {"margin": 10.0, "all methods": {"on_each_member's_sign": {"agree": 16, "disagree": 0}, "on_each_pair's_order": {"agree": 112, "disagree": 5, "too_close_to_tell": 3}}, "HSE06 against r²SCAN": {"on_each_member's_sign": {"agree": 16, "disagree": 0}, "on_each_pair's_order": {"agree": 112, "disagree": 2, "too_close_to_tell": 6}, "mean_difference": 59.1, "mean_absolute_difference_as_percent_of_the_mean_size": 5.5, "mean_absolute_difference_in_changes_between_members_as_percent_of_their_mean_size": 16.8}, "PBEsol against r²SCAN": {"on_each_member's_sign": {"agree": 15, "disagree": 0}, "on_each_pair's_order": {"agree": 98, "disagree": 1, "too_close_to_tell": 6}, "mean_difference": -19.4, "mean_absolute_difference_as_percent_of_the_mean_size": 2.0, "mean_absolute_difference_in_changes_between_members_as_percent_of_their_mean_size": 4.8}, "RPBE against r²SCAN": {"on_each_member's_sign": {"agree": 15, "disagree": 0}, "on_each_pair's_order": {"agree": 99, "disagree": 1, "too_close_to_tell": 5}, "mean_difference": -26.5, "mean_absolute_difference_as_percent_of_the_mean_size": 2.5, "mean_absolute_difference_in_changes_between_members_as_percent_of_their_mean_size": 8.5}}}]}